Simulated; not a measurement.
{"formula": "BaLa5Zn6", "space_group": "Cmmm", "property": "Bader charges", "method": {"name": "r²SCAN, with Bader's analysis of the density", "program": "our DFT code", "known_error": "In our tests on over 100 crystals, our DFT code's and VASP's mean charges of an element differed by 0.01 e in the median, and by about 0.3 e at most, in perchlorates, where our DFT code's match a calculation with all the electrons."}, "notes": ["Sites are numbered by element in the order of the structure's list, and are given only where an element's atoms differ by 0.05 e or more.", "A Bader charge is not an oxidation state: in a salt it's usually smaller, and in an alloy it also counts how the atoms share the space.", "Our own script averages the atoms' charges, and gives any maximum of the density on a bond between two like atoms of a non-metal or metalloid to those atoms.", "Electrons between the atoms, as in an electride, count as an atom's unless the density has a maximum there."], "caution": "The crystal's structure or ground state is in some doubt; see the notes after the results.", "structure": {"cell": {"a": 5.364, "b": 16.167, "c": 7.578}, "sites": [["Ba", "2a", 0, 0, 0], ["La", "2d", 0, 0, 0.5], ["La", "4i", 0, 0.336, 0], ["La", "4j", 0, 0.3347, 0.5], ["Zn", "4l", 0, 0.5, 0.2703], ["Zn", "8n", 0, 0.1751, 0.2538]], "relaxed_in": "r²SCAN", "starting_structure": "a guess, made by putting other elements into a known structure and scaling its cell"}, "values": {"mean_charges_e": {"Ba": 0.97, "La": 1.14, "Zn": -1.11}, "charges_of_unlike_sites_e": {"Zn1": -1.16, "Zn2": -1.08}, "mean_basin_volumes_Å3": {"Ba": 27.8, "La": 26.3, "Zn": 28.2}}, "ground_state": {"method": "r²SCAN", "program": "our DFT code", "energy_above_hull_meV_per_atom": 41, "magnetic_order": "ferromagnetic", "kind_of_order_is_decided_in_this_method": false}, "notes_on_the_results": {"notes": ["The remaining notes are on the crystal's structure and ground state.", "The magnetic order is undecided, since the lowest states are too close to rank with confidence. DFT often gives a metal weak moments that the real one lacks, so this one's may not be real."]}, "run_times": {"this_property": ["Our DFT code, r²SCAN single point with Bader charges (12 atoms, 270 k-points, spin-polarised): 86 s on 16 vCPUs (AMD EPYC)."]}}